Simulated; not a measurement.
{"series": "Selective deposition: Hf(OiPr)₄ [tetraisopropoxohafnium] on a layer of BuSH [butanethiol] on each surface", "what_changes": "the surface", "about": "These values are gathered from the members' own records, and the series may have further members that aren't given here. A pair of members is compared in the methods that have both. The methods disagree on it if two put it in opposite orders, each by more than any stated margin, and it's otherwise too close to tell if one is within that margin. Signs are counted likewise. A percentage is null where the mean size is within the margin. Agreement between methods doesn't show that they're right.", "quantities": [{"quantity": "the whole precursor's adsorption energy on the full layer, in eV", "methods_and_checks": ["Plane-wave PAW DFT on slabs in the DFT code. Learned potentials proposed the structures, r²SCAN+rVV10 converged them, and any other method is a single point on those. Energies have no zero-point terms. Each member has the fastest of its searched reactions, by transition-state theory at 250 °C and 10 Pa, so the sort can change along the series. A product can fall back until its by-product leaves, or until a further step uses it up, which is assumed to take a second. An H atom that splits off an arriving molecule on a metal is assumed not to return. The layer is one packing in a small periodic cell, on an ideal slab, and a missing molecule repeats in every cell. A real layer has a range of gaps, and boundaries and dirt, and can spread aside to make room. A co-reactant can also change it, as by hydrolysing a silane's remaining ligands. So these numbers don't say whether a real film grows. No barrier in a layer has been checked against a measurement. Forty cases on layers were searched again, from another seed and with twice the effort. In r²SCAN+rVV10, 76 bound states moved by 0.06 eV on average (5% of the binding), and three were lower by 0.2 to 0.9 eV. 126 reactions' tops moved by 0.15 eV (13% of their mean distance from the gas's level): 12 were lower by 0.2 to 1.3 eV, and 14 higher by 0.2 to 1.0. So the fastest rate at 250 °C moved over a hundredfold on 17 of 75 faces. Both searches share their potentials and their rules for sites, and can miss the same path. These are calculated steps on ideal slabs, and no forecast of whether or where a film grows, even where the methods agree. A rule that we built on such steps called 22 of 50 published cases of selective deposition rightly (44%), where always saying “no selectivity” gets 25."], "members": [{"member": "bare Ru(0001)", "r²SCAN+rVV10": -0.85, "rev-vdW-DF2": -0.72, "optB88-vdW": -1.12}, {"member": "bare W(110)", "r²SCAN+rVV10": -0.72, "rev-vdW-DF2": -0.64, "optB88-vdW": -1.01}]}, {"quantity": "the energy of the fastest reaction's top on the full layer, from the reactants, in eV"}, {"quantity": "the whole precursor's adsorption energy on the layer with one molecule missing, in eV", "methods_and_checks": ["Plane-wave PAW DFT on slabs in the DFT code. Learned potentials proposed the structures, r²SCAN+rVV10 converged them, and any other method is a single point on those. Energies have no zero-point terms. Each member has the fastest of its searched reactions, by transition-state theory at 250 °C and 10 Pa, so the sort can change along the series. A product can fall back until its by-product leaves, or until a further step uses it up, which is assumed to take a second. An H atom that splits off an arriving molecule on a metal is assumed not to return. The layer is one packing in a small periodic cell, on an ideal slab, and a missing molecule repeats in every cell. A real layer has a range of gaps, and boundaries and dirt, and can spread aside to make room. A co-reactant can also change it, as by hydrolysing a silane's remaining ligands. So these numbers don't say whether a real film grows. No barrier in a layer has been checked against a measurement. Forty cases on layers were searched again, from another seed and with twice the effort. In r²SCAN+rVV10, 76 bound states moved by 0.06 eV on average (5% of the binding), and three were lower by 0.2 to 0.9 eV. 126 reactions' tops moved by 0.15 eV (13% of their mean distance from the gas's level): 12 were lower by 0.2 to 1.3 eV, and 14 higher by 0.2 to 1.0. So the fastest rate at 250 °C moved over a hundredfold on 17 of 75 faces. Both searches share their potentials and their rules for sites, and can miss the same path. These are calculated steps on ideal slabs, and no forecast of whether or where a film grows, even where the methods agree. A rule that we built on such steps called 22 of 50 published cases of selective deposition rightly (44%), where always saying “no selectivity” gets 25."], "members": [{"member": "bare Ru(0001)", "r²SCAN+rVV10": -1.04, "rev-vdW-DF2": -0.85, "optB88-vdW": -1.38}, {"member": "bare W(110)", "r²SCAN+rVV10": -0.75, "rev-vdW-DF2": -0.65, "optB88-vdW": -1.05}]}, {"quantity": "the energy of the fastest reaction's top on the layer with one molecule missing, from the reactants, in eV"}]}